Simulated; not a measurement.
{"series": "Reactions of WO2Cl2 in the gas: abstraction at W–Cl", "what_changes": "the other molecule", "about": "These values are gathered from the members' own records, and the series may have further members that aren't given here. A pair of members is compared in the methods that have both. The methods disagree on it if two put it in opposite orders, each by more than any stated margin, and it's otherwise too close to tell if one is within that margin. Signs are counted likewise. A percentage is null where the mean size is within the margin. Agreement between methods doesn't show that they're right.", "quantities": [{"quantity": "the reaction's enthalpy at 298 K, in kJ/mol", "methods_and_checks": ["Single points in def2-TZVPD in PySCF, on ωB97X-D3(BJ) structures (or in a few cases ωB97X-V's) that the learned potential OrbMol-v2 proposed, with harmonic thermal terms. Each is one reaction of free molecules in the gas, which was listed by rule, and the pair may react faster in another way. Against measurements on small molecules, ωB97M-V missed three of our five marks. Its reaction enthalpies are off by 7 kJ/mol on average (8%) in 27 cases with no transition metal, which passed, and by 20 (24%) in 14 with one, which missed. Its 16 rates of abstraction are off threefold on average, which passed. Its 12 other rates are off twentyfold, and their changes between like cases by 106%, which missed. The worst are its only two of transition metals: Ti(NMe2)4 with NH3 is ten million times too slow, for no known reason, and Fe(CO)4 with H2, which changes spin, 20,000 times too fast. Its 20 activation energies are off by 7 kJ/mol (42%), which missed. In that order CCSD(T), which lacks that Ti case, is off by 6%, 16%, elevenfold, eightfold and 21%. Four more cases have no calculated rate. Nearly all the rates are of silanes and germanes, and none is of Mo, W, Ru, Rh or Ir, nor of an exchange between centres, a silylation, an addition to an oxo or a transfer of O."], "members": [{"member": "WO2Cl2 + CH3 → WO2Cl + CH3Cl", "note": "Its own record has doubts.", "ωB97M-V": 82.1, "PW6B95-D3(BJ)": 90.8, "PBE0-D3(BJ)": 93.9, "r²SCAN-D4": 118.7}, {"member": "WO2Cl2 + GeH3 → WO2Cl + GeH3Cl", "note": "Its own record has doubts.", "ωB97M-V": 29.0, "PW6B95-D3(BJ)": 36.5, "PBE0-D3(BJ)": 39.6, "r²SCAN-D4": 52.7}, {"member": "WO2Cl2 + H → WO2Cl + HCl", "note": "Its own record has doubts.", "ωB97M-V": 5.8, "PW6B95-D3(BJ)": 16.8, "PBE0-D3(BJ)": 21.8, "r²SCAN-D4": 27.6}, {"member": "WO2Cl2 + SiCl3 → WO2Cl + SiCl4", "note": "Its own record has doubts.", "ωB97M-V": -27.1, "PW6B95-D3(BJ)": -4.6, "PBE0-D3(BJ)": -1.7, "r²SCAN-D4": 10.5}, {"member": "WO2Cl2 + SiH3 → WO2Cl + SiH3Cl", "note": "Its own record has doubts.", "ωB97M-V": -24.6, "PW6B95-D3(BJ)": -9.1, "PBE0-D3(BJ)": -2.3, "r²SCAN-D4": 10.3}], "agreement": {"margin": 4.0, "all methods": {"on_each_member's_sign": {"agree": 3, "disagree": 2}, "on_each_pair's_order": {"agree": 9, "disagree": 0, "too_close_to_tell": 1}}, "PW6B95-D3(BJ) against ωB97M-V": {"on_each_member's_sign": {"agree": 5, "disagree": 0}, "on_each_pair's_order": {"agree": 9, "disagree": 0, "too_close_to_tell": 1}, "mean_difference": 13.0, "mean_absolute_difference_as_percent_of_the_mean_size": 38.7, "mean_absolute_difference_in_changes_between_members_as_percent_of_their_mean_size": 13.5}, "PBE0-D3(BJ) against ωB97M-V": {"on_each_member's_sign": {"agree": 3, "disagree": 0, "too_close_to_tell": 2}, "on_each_pair's_order": {"agree": 9, "disagree": 0, "too_close_to_tell": 1}, "mean_difference": 17.2, "mean_absolute_difference_as_percent_of_the_mean_size": 51.1, "mean_absolute_difference_in_changes_between_members_as_percent_of_their_mean_size": 14.7}, "r²SCAN-D4 against ωB97M-V": {"on_each_member's_sign": {"agree": 3, "disagree": 2}, "on_each_pair's_order": {"agree": 9, "disagree": 0, "too_close_to_tell": 1}, "mean_difference": 30.9, "mean_absolute_difference_as_percent_of_the_mean_size": 91.7, "mean_absolute_difference_in_changes_between_members_as_percent_of_their_mean_size": 16.4}}}, {"quantity": "the enthalpy of the fastest path's highest saddle over the free reactants at 298 K, in kJ/mol", "methods_and_checks": ["Single points in def2-TZVPD in PySCF, on ωB97X-D3(BJ) structures (or in a few cases ωB97X-V's) that the learned potential OrbMol-v2 proposed, with harmonic thermal terms. Each is one reaction of free molecules in the gas, which was listed by rule, and the pair may react faster in another way. Against measurements on small molecules, ωB97M-V missed three of our five marks. Its reaction enthalpies are off by 7 kJ/mol on average (8%) in 27 cases with no transition metal, which passed, and by 20 (24%) in 14 with one, which missed. Its 16 rates of abstraction are off threefold on average, which passed. Its 12 other rates are off twentyfold, and their changes between like cases by 106%, which missed. The worst are its only two of transition metals: Ti(NMe2)4 with NH3 is ten million times too slow, for no known reason, and Fe(CO)4 with H2, which changes spin, 20,000 times too fast. Its 20 activation energies are off by 7 kJ/mol (42%), which missed. In that order CCSD(T), which lacks that Ti case, is off by 6%, 16%, elevenfold, eightfold and 21%. Four more cases have no calculated rate. Nearly all the rates are of silanes and germanes, and none is of Mo, W, Ru, Rh or Ir, nor of an exchange between centres, a silylation, an addition to an oxo or a transfer of O."], "members": [{"member": "WO2Cl2 + CH3 → WO2Cl + CH3Cl", "note": "Its own record has doubts.", "ωB97M-V": 66.2, "PW6B95-D3(BJ)": 50.1, "PBE0-D3(BJ)": 48.7, "r²SCAN-D4": 50.6}, {"member": "WO2Cl2 + GeH3 → WO2Cl + GeH3Cl", "note": "Its own record has doubts.", "ωB97M-V": 10.5, "PW6B95-D3(BJ)": 5.5, "PBE0-D3(BJ)": 7.1, "r²SCAN-D4": 16.9}, {"member": "WO2Cl2 + H → WO2Cl + HCl", "note": "Its own record has doubts.", "ωB97M-V": 11.0, "PW6B95-D3(BJ)": 13.3, "PBE0-D3(BJ)": 12.4, "r²SCAN-D4": 10.1}, {"member": "WO2Cl2 + SiCl3 → WO2Cl + SiCl4", "note": "Its own record has doubts.", "ωB97M-V": 10.5, "PW6B95-D3(BJ)": 8.4, "PBE0-D3(BJ)": 9.4, "r²SCAN-D4": 17.1}, {"member": "WO2Cl2 + SiH3 → WO2Cl + SiH3Cl", "note": "Its own record has doubts.", "ωB97M-V": -20.5, "PW6B95-D3(BJ)": -21.3, "PBE0-D3(BJ)": -18.1, "r²SCAN-D4": -8.5}], "agreement": {"margin": 4.0, "all methods": {"on_each_member's_sign": {"agree": 5, "disagree": 0}, "on_each_pair's_order": {"agree": 7, "disagree": 2, "too_close_to_tell": 1}}, "PW6B95-D3(BJ) against ωB97M-V": {"on_each_member's_sign": {"agree": 5, "disagree": 0}, "on_each_pair's_order": {"agree": 7, "disagree": 0, "too_close_to_tell": 3}, "mean_difference": -4.34, "mean_absolute_difference_as_percent_of_the_mean_size": 22.2, "mean_absolute_difference_in_changes_between_members_as_percent_of_their_mean_size": 23.6}, "PBE0-D3(BJ) against ωB97M-V": {"on_each_member's_sign": {"agree": 5, "disagree": 0}, "on_each_pair's_order": {"agree": 7, "disagree": 0, "too_close_to_tell": 3}, "mean_difference": -3.64, "mean_absolute_difference_as_percent_of_the_mean_size": 21.7, "mean_absolute_difference_in_changes_between_members_as_percent_of_their_mean_size": 25.6}, "r²SCAN-D4 against ωB97M-V": {"on_each_member's_sign": {"agree": 5, "disagree": 0}, "on_each_pair's_order": {"agree": 7, "disagree": 0, "too_close_to_tell": 3}, "mean_difference": 1.7, "mean_absolute_difference_as_percent_of_the_mean_size": 35.0, "mean_absolute_difference_in_changes_between_members_as_percent_of_their_mean_size": 36.1}}}]}